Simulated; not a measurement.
{"formula": "BaAu2Ge", "space_group": "I-4m2", "property": "plasma frequency and Fermi velocity", "method": {"name": "r²SCAN", "program": "The DFT code and BoltzTraP2 26.3.1", "known_error": "In our tests on 28 metals, its plasma frequencies missed the measured ones by 13% in the median and were mostly too high, most of all in the magnets Fe and FeSn, at 1.7 and 2.6 times the measured."}, "notes": ["BoltzTraP2 interpolated the bands from 180 irreducible k-points. The sums over the Fermi surface are at 300 K, without spin–orbit coupling. The plasma frequency is Drude's, unscreened. All electrons are taken to have one mean free path λ, which isn't calculated. Correlations that make electrons heavier are left out."], "structure": {"cell": {"a": 4.699, "c": 9.714}, "sites": [["Ba", "2a", 0, 0, 0], ["Au", "4e", 0, 0, 0.352], ["Ge", "2c", 0, 0.5, 0.25]], "relaxed_in": "r²SCAN", "starting_structure": "a guess, made by putting other elements into another crystal's structure, and relaxing or resizing it with learned potentials"}, "values": {"plasma_frequency_eV": 2.51, "rms_fermi_velocity_1e5_m_per_s": 4.3, "resistivity_times_mean_free_path_1e-16_ohm_m2": 35.6, "lowest_plasma_frequency_eV": 2.31, "highest_plasma_frequency_eV": 2.86, "resistivity_times_mean_free_path_along_best_axis_1e-16_ohm_m2": 33.3, "resistivity_times_mean_free_path_along_worst_axis_1e-16_ohm_m2": 37.0}, "ground_state": {"method": "r²SCAN", "program": "dft", "energy_above_hull_meV_per_atom": 8, "magnetic_order": "none"}, "notes_on_the_results": {"notes": ["The plasma frequency is 2.31 eV in the ab plane and 2.86 along c, with a root mean square of 2.51. On their own k-mesh, these sums have 0.35 states per eV and atom at the Fermi level.", "The resistivity times λ is 37.0 × 10⁻¹⁶ Ω m² in the ab plane and 33.3 along c, with a harmonic mean of 35.6."]}, "run_times": {"this_property": ["r²SCAN single point with band energies, 3 runs (4 atoms, 400 k-points): from 16 s (bands at 84 k-points) to 37 s (bands at 320 k-points) on 4 vCPUs (AMD EPYC), summing to 76 s.", "BoltzTraP2, band interpolation and Boltzmann transport, 2 runs (4 atoms, 4 bands): 3 s (84 irreducible k-points) and 4 s (180 irreducible k-points) on 4 vCPUs (AMD EPYC).", "Together these used 5.5 vCPU-minutes."]}}